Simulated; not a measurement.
{"property": "how strain changes a point defect's energies", "host": "4H-SiC", "formula": "SiC", "defect": "S on a site of C paired with vanadium on a site of Si", "symbol": "S_C–V_Si", "method": "Plane-wave PAW DFT, in a supercell of 400 sites with one k-point at Γ, Gaussian smearing of 0.01 eV and no symmetry, at 0 K and without vibrations, dispersion or spin–orbit coupling. Each charge starts from its own lowest site, structure and spin, which a search of many sites, rebonded shapes and random moves had found in r²SCAN and HSE06, without strain and with an older build. HSE06 relaxed the atoms to 0.005 eV/Å without strain, and to 0.01 at each strain of the series. DD-r²SCAN and r²SCAN each moved the atoms again, without strain. Each method has its own lattice and elastic constants, and its cutoff's middle is 390 eV in HSE06, 450 eV in DD-r²SCAN and 450 eV in r²SCAN. DD-r²SCAN is a dielectric-dependent global hybrid on r²SCAN, whose 15.1% of exact exchange is the inverse of r²SCAN's optical permittivity. G₀W₀ gives only the slope of the host's gap, on r²SCAN's orbitals and lattice and among 6×6×2 k-points. Each relaxed cell was searched for lower electronic states, with an open shell's net spin held. A strained one starts from the unstrained structure and magnetic order, so another form may come lower under strain. Dipoles come from the stress less the perfect supercell's, averaged over the defect's own symmetry. Charged formation energies have Kumagai and Oba's correction, with r²SCAN's static permittivity and its slope in the strain. Their dipoles take the band edge's own slope, in place of the program's estimated offset.", "known_error": "Against measurements, and as a share of their mean size, HSE06 missed the volumes of 12 dopants in Si, Ge, GaAs and diamond by 20% on average, the pressure shifts of 16 levels in Si, Ge, GaAs and InP by 19%, and the traceless dipoles of 6 defects in Si and diamond by 26%, with every clear sign right. Most of those levels' shifts are largely the band's own. No other host was checked, and so no oxide or nitride.", "definitions": "Strain and stress are positive in tension. The conventional cell's a lies along x and its b in the plane of x and y, and tensors are listed as xx, yy, zz, yz, xz and xy. The elastic dipole is minus the formation energy's slope in the strain, with the atoms' chemical potentials fixed. The relaxation volume is that energy's slope in the pressure, where 1 Å³ is 6.24 meV/GPa. It's the crystal's change of volume at a fixed number of sites. An atom's listed neighbours are only its nearest, and may leave out bonds that are over about a tenth longer. A charged defect's values depend on where its electrons go, and have the Fermi level tied to the valence band's top unless they name the conduction band. Where a strain splits either edge, dipoles and slopes take its mean, while the series takes the highest valence state and the lowest conduction one. Under biaxial strain the crystal is a film on the named plane with a free face, and under uniaxial stress a bar along the named direction with free sides, both by linear elasticity. Slopes are for the printed orientation under each equivalent plane or direction. The series takes at each sign the one that lowers the energy most, as if the defect could turn. Each charge is oriented and turned by itself, so the difference of two charges' printed slopes needn't be a level's. The values hold only for the printed form and its copies under the host's symmetry. Any form on an unlike site or along an unlike bond (basal instead of along c, or the reverse) wasn't strained, though it can lie close in energy and have slopes of the other sign.", "notes": ["By the search it can also take the charge +3, at which it wasn't strained."], "host_crystal": {"space_group": "P6_3mc", "a_b_c_Å": {"HSE06": [3.073, 3.073, 10.056], "DD-r²SCAN": [3.069, 3.069, 10.048], "r²SCAN": [3.078, 3.078, 10.077]}, "volume_per_atom_Å3": {"HSE06": 10.28, "DD-r²SCAN": 10.25, "r²SCAN": 10.33}, "bulk_modulus_GPa": {"HSE06": 233, "DD-r²SCAN": 235, "r²SCAN": 227}, "elastic_constants_in_HSE06_GPa": {"C11": 528, "C12": 115, "C13": 58, "C33": 577, "C44": 171, "C66": 207}, "band_gap_eV": {"HSE06": 3.15, "DD-r²SCAN": 3.51, "r²SCAN": 2.61}, "gap_under_pressure_meV_per_GPa": {"HSE06": 2.4, "DD-r²SCAN": 3.0, "r²SCAN": 2.2, "G₀W₀": 4.4}, "dipole_to_add_per_unit_charge_for_the_conduction_band_in_HSE06_eV": [-2.6, -2.6, 6.7, 0.0, 0.0, 0.0]}, "states": [{"charge": 2, "net_spin_μB": 1, "structure_in_HSE06": {"point_group_within_0.04_Å": "m", "in_words": "One V has 3 C at 1.88 to 1.95 Å, 1 C at 2.32 Å, 1 S at 2.38 Å and 3 Si at 2.61 to 2.67 Å, and lies 0.69 Å from a site of Si, which in the perfect crystal has 4 neighbours at a mean 1.88 Å. One S has 3 Si at 2.19 to 2.20 Å and 1 V at 2.38 Å, and lies 0.20 Å from a site of C, which in the perfect crystal has 4 neighbours at a mean 1.88 Å. The largest moments, in μB, are 0.91 on V.", "nearest_atoms_Å": ["V 0.00 -0.02 -1.19", "S 0.00 0.02 1.19", "C 0.00 -1.91 -1.15", "C 1.67 1.00 -1.18", "C -1.67 1.00 -1.18", "Si -1.74 -0.97 2.08", "Si 0.00 2.04 2.08", "Si 1.74 -0.97 2.08", "C 0.00 0.04 -3.50", "Si 0.00 -1.84 -3.06", "Si 1.63 0.98 -3.04", "Si -1.63 0.98 -3.04"]}, "Bader_charges_and_volumes_in_HSE06": "V +1.61 e and 8.3 Å³; S -1.50 e and 19.9 Å³; the perfect host's C -2.87 e and 16.3 Å³; the perfect host's Si +2.87 e and 4.3 Å³", "elastic_dipole_eV": {"HSE06": [24.0, 24.4, 0.9, -0.7, 0.0, 0.0], "DD-r²SCAN": [24.7, 25.0, 1.0, -0.7, 0.0, 0.0], "r²SCAN": [24.4, 24.8, 0.9, -0.7, 0.0, 0.0]}, "relaxation_volume_Å3": {"HSE06": 11.3, "DD-r²SCAN": 11.5, "r²SCAN": 11.7}, "relaxation_volume_with_the_Fermi_level_at_the_conduction_band_Å3": {"HSE06": 12.0, "DD-r²SCAN": 12.4, "r²SCAN": 12.5}, "slopes_of_the_formation_energy": {"meV_per_%_of_biaxial_strain": {"(0 0 1)": {"HSE06": -482, "DD-r²SCAN": -495, "r²SCAN": -490}}, "meV_per_%_of_strain_under_uniaxial_stress": {"[1 0 0]": {"HSE06": -189, "DD-r²SCAN": -195, "r²SCAN": -194}, "[1 1 0], [0 1 0]": {"HSE06": -192, "DD-r²SCAN": -199, "r²SCAN": -197}}}}, {"charge": 1, "net_spin_μB": 2, "structure_in_HSE06": {"point_group_within_0.04_Å": "3m", "in_words": "One V has 3 C at 1.98 Å, 1 S at 2.30 Å, 1 C at 2.46 Å and 3 Si at 2.71 Å, and lies 0.57 Å from a site of Si, which in the perfect crystal has 4 neighbours at a mean 1.88 Å. One S has 3 Si at 2.18 Å and 1 V at 2.30 Å, and lies 0.15 Å from a site of C, which in the perfect crystal has 4 neighbours at a mean 1.88 Å. The largest moments, in μB, are 1.66 on V.", "nearest_atoms_Å": ["V 0.00 0.00 -1.15", "S 0.00 0.00 1.15", "C 0.00 -1.98 -1.27", "C 1.71 0.99 -1.27", "C -1.71 0.99 -1.27", "Si -1.74 -1.00 2.00", "Si 0.00 2.01 2.00", "Si 1.74 -1.00 2.00", "C 0.00 0.00 -3.62", "Si 0.00 -1.86 -3.12", "Si 1.61 0.93 -3.12", "Si -1.61 0.93 -3.12"]}, "Bader_charges_and_volumes_in_HSE06": "V +1.48 e and 8.8 Å³; S -1.54 e and 19.8 Å³", "elastic_dipole_eV": {"HSE06": [24.6, 24.6, 7.5, 0.0, 0.0, 0.0], "DD-r²SCAN": [25.2, 25.2, 7.7, 0.0, 0.0, 0.0], "r²SCAN": [24.2, 24.2, 7.3, 0.0, 0.0, 0.0]}, "relaxation_volume_Å3": {"HSE06": 13.0, "DD-r²SCAN": 13.2, "r²SCAN": 13.1}, "relaxation_volume_with_the_Fermi_level_at_the_conduction_band_Å3": {"HSE06": 13.3, "DD-r²SCAN": 13.6, "r²SCAN": 13.4}, "slopes_of_the_formation_energy": {"meV_per_%_of_biaxial_strain": {"(0 0 1)": {"HSE06": -476, "DD-r²SCAN": -490, "r²SCAN": -471}}, "meV_per_%_of_strain_under_uniaxial_stress": {"[1 0 0], [1 1 0], [0 1 0]": {"HSE06": -188, "DD-r²SCAN": -196, "r²SCAN": -188}}}}, {"charge": 0, "net_spin_μB": 3, "structure_in_HSE06": {"point_group_within_0.04_Å": "m", "in_words": "One V has 3 C at 2.01 to 2.05 Å, 1 S at 2.29 Å, 1 C at 2.48 Å and 3 Si at 2.68 to 2.70 Å, and lies 0.57 Å from a site of Si, which in the perfect crystal has 4 neighbours at a mean 1.88 Å. One S has 3 Si at 2.17 Å and 1 V at 2.29 Å, and lies 0.16 Å from a site of C, which in the perfect crystal has 4 neighbours at a mean 1.88 Å. The largest moments, in μB, are 2.10 on V.", "nearest_atoms_Å": ["V 0.02 0.01 -1.15", "S -0.02 -0.01 1.15", "C 1.76 1.02 -1.29", "C -1.77 0.99 -1.27", "C -0.03 -2.03 -1.27", "Si 1.71 -1.01 1.99", "Si -1.75 -1.01 1.99", "Si -0.02 1.98 1.99", "C -0.01 -0.01 -3.62", "Si 1.60 0.92 -3.11", "Si -0.03 -1.86 -3.09", "Si -1.63 0.91 -3.09"]}, "Bader_charges_and_volumes_in_HSE06": "V +1.33 e and 9.5 Å³; S -1.60 e and 19.9 Å³", "elastic_dipole_eV": {"HSE06": [26.6, 26.3, 9.6, -0.2, -0.4, 0.2], "DD-r²SCAN": [27.6, 27.2, 9.8, -0.2, -0.4, 0.4], "r²SCAN": [25.6, 26.1, 8.6, -0.2, -0.3, -0.4]}, "relaxation_volume_Å3": {"HSE06": 14.3, "DD-r²SCAN": 14.6, "r²SCAN": 14.1}, "slopes_of_the_formation_energy": {"meV_per_%_of_biaxial_strain": {"(0 0 1)": {"HSE06": -510, "DD-r²SCAN": -530, "r²SCAN": -501}}, "meV_per_%_of_strain_under_uniaxial_stress": {"[1 0 0], [1 1 0]": {"HSE06": -203, "DD-r²SCAN": -214, "r²SCAN": -197}, "[0 1 0]": {"HSE06": -198, "DD-r²SCAN": -206, "r²SCAN": -207}}}}], "levels": [{"transition": "(+2/+1)", "above_the_valence_band_eV": {"HSE06": 1.0, "DD-r²SCAN": 1.08, "r²SCAN": 0.75}, "growth_of_its_distance_from_the_valence_band_meV_per_GPa": {"HSE06": 11, "DD-r²SCAN": 11, "r²SCAN": 8}, "growth_of_its_distance_from_the_conduction_band_meV_per_GPa": {"HSE06": -8, "DD-r²SCAN": -7, "r²SCAN": -6}}, {"transition": "(+1/0)", "above_the_valence_band_eV": {"HSE06": 2.84, "DD-r²SCAN": 2.99, "r²SCAN": 2.45}, "growth_of_its_distance_from_the_valence_band_meV_per_GPa": {"HSE06": 8, "DD-r²SCAN": 9, "r²SCAN": 7}, "growth_of_its_distance_from_the_conduction_band_meV_per_GPa": {"HSE06": -6, "DD-r²SCAN": -6, "r²SCAN": -4}}], "agreement_of_the_methods": "Each of the defect's volumes and slopes has 3 methods. Of the 17 that aren't close to zero, they agree on every sign, and their range is a median 4% of the largest size. They agree on the order of the charges' volumes.", "series_in_HSE06": {"hydrostatic_pressure": {"volume_change_%": [-1.5, 0.0, 1.5], "pressure_GPa": [3.6, 0.0, -3.38], "band_gap_eV": [3.154, 3.146, 3.137], "charge_+2": {"change_in_formation_energy_meV": [248, 0, -242], "the_same_at_the_conduction_band_meV": [264, 0, -260], "mean_distance_from_V_to_its_3_nearest_C_Å": [1.922, 1.93, 1.938], "mean_distance_from_S_to_its_3_nearest_Si_Å": [2.185, 2.195, 2.205]}, "charge_+1": {"change_in_formation_energy_meV": [285, 0, -279], "the_same_at_the_conduction_band_meV": [293, 0, -288], "mean_distance_from_V_to_its_3_nearest_C_Å": [1.971, 1.981, 1.99], "mean_distance_from_S_to_its_3_nearest_Si_Å": [2.169, 2.178, 2.188]}, "charge_0": {"change_in_formation_energy_meV": [314, 0, -309], "mean_distance_from_V_to_its_3_nearest_C_Å": [2.023, 2.035, 2.046], "mean_distance_from_S_to_its_3_nearest_Si_Å": [2.158, 2.168, 2.177]}, "(+2/+1)_above_the_valence_band_eV": [1.032, 0.995, 0.959], "(+1/0)_above_the_valence_band_eV": [2.868, 2.839, 2.809]}, "biaxial_strain_on_(0 0 1)": {"strain_%": [-2.0, -1.0, 0.0, 1.0, 2.0], "stress_GPa": [-13.71, -6.58, 0.0, 6.06, 11.62], "volume_change_per_unit_strain": 1.8, "band_gap_eV": [2.986, 3.073, 3.146, 3.145, 3.042], "rise_of_the_valence_top_beyond_its_mean_slope_meV": [14, 3, 0, 62, 158], "charge_+2": {"change_in_formation_energy_meV": [1013, 495, 0, -354, -630], "the_same_at_the_conduction_band_meV": [693, 349, 0, -356, -838], "mean_distance_from_V_to_its_3_nearest_C_Å": [1.898, 1.914, 1.93, 1.947, 1.963], "mean_distance_from_S_to_its_3_nearest_Si_Å": [2.165, 2.18, 2.195, 2.211, 2.228]}, "charge_+1": {"change_in_formation_energy_meV": [977, 483, 0, -411, -781], "the_same_at_the_conduction_band_meV": [817, 410, 0, -412, -885], "mean_distance_from_V_to_its_3_nearest_C_Å": [1.945, 1.963, 1.981, 1.999, 2.017], "mean_distance_from_S_to_its_3_nearest_Si_Å": [2.147, 2.163, 2.178, 2.195, 2.211]}, "charge_0": {"change_in_formation_energy_meV": [1018, 510, 0, -509, -1013], "mean_distance_from_V_to_its_3_nearest_C_Å": [1.992, 2.013, 2.035, 2.056, 2.078], "mean_distance_from_S_to_its_3_nearest_Si_Å": [2.135, 2.151, 2.168, 2.184, 2.201]}, "(+2/+1)_above_the_valence_band_eV": [0.959, 0.983, 0.995, 0.938, 0.844], "(+1/0)_above_the_valence_band_eV": [2.879, 2.867, 2.839, 2.741, 2.607]}, "uniaxial_stress_along_[1 0 0]_unless_another_is_named": {"strain_%": [-1.0, 0.0, 1.0], "stress_GPa": [-5.12, 0.0, 4.87], "volume_change_per_unit_strain": 0.71, "band_gap_eV": [3.04, 3.146, 3.068], "rise_of_the_valence_top_beyond_its_mean_slope_meV": [55, 0, 50], "charge_+2": {"direction": ["[1 0 0]", null, "[1 1 0]"], "change_in_formation_energy_meV": [294, 0, -96], "the_same_at_the_conduction_band_meV": [83, 0, -252], "mean_distance_from_V_to_its_3_nearest_C_Å": [1.924, 1.93, 1.937], "mean_distance_from_S_to_its_3_nearest_Si_Å": [2.189, 2.195, 2.202]}, "charge_+1": {"change_in_formation_energy_meV": [239, 0, -143], "the_same_at_the_conduction_band_meV": [133, 0, -221], "mean_distance_from_V_to_its_3_nearest_C_Å": [1.973, 1.981, 1.988], "mean_distance_from_S_to_its_3_nearest_Si_Å": [2.172, 2.178, 2.185]}, "charge_0": {"direction": ["[0 1 0]", null, "[1 0 0]"], "change_in_formation_energy_meV": [193, 0, -212], "mean_distance_from_V_to_its_3_nearest_C_Å": [2.028, 2.035, 2.045], "mean_distance_from_S_to_its_3_nearest_Si_Å": [2.162, 2.168, 2.175]}, "(+2/+1)_above_the_valence_band_eV": [0.94, 0.995, 0.949], "(+1/0)_above_the_valence_band_eV": [2.793, 2.839, 2.77]}}, "run_times": ["HSE06 relaxation and search for lower states of the perfect supercell, in the DFT code (400 atoms): 36 s on one H200.", "HSE06 relaxation and search for lower states, in the DFT code, 3 runs (400 atoms): 40 to 69 s each on one H100.", "HSE06 relaxations and searches for lower states under strain of the perfect supercell, in the DFT code, 4 runs (400 atoms): 63 to 113 s each on one H200.", "HSE06 relaxations and searches for lower states under strain of the perfect supercell, in the DFT code (400 atoms): 61 s on one H100.", "HSE06 relaxations and searches for lower states under strain, in the DFT code, 3 runs (400 atoms): 244 to 423 s each on one H100.", "DD-r²SCAN relaxation and search for lower states of the perfect supercell, in the DFT code (400 atoms): 45 s on one H100.", "DD-r²SCAN relaxation and search for lower states, in the DFT code, 3 runs (400 atoms): 77 to 90 s each on one H100.", "r²SCAN relaxation and search for lower states of the perfect supercell, in the DFT code (400 atoms): 122 s on 16 vCPUs (AMD EPYC).", "r²SCAN relaxation and search for lower states, in the DFT code, 3 runs (400 atoms): 295 to 462 s each on 16 vCPUs (AMD EPYC 9755, Intel Xeon 6975P-C)."]}